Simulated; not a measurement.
{"formula": "Sr2PtScO6", "space_group": "C2/m", "property": "magnetic ordering temperature, exchange couplings and magnons", "method": {"name": "r²SCAN linear response, with a classical Monte Carlo", "program": "The DFT code and UppASD 6.0.2"}, "notes": ["These values belong to the calculated collinear order, which may well not be the real one, and another order would have others.", "The spins are turned slightly, with all the electrons free to relax, and the energy is mapped on E = −Σ J e·e over pairs of unit vectors, so a positive J favours parallel spins.", "The Curie–Weiss temperature is much rougher than an ordering temperature, and can have the wrong sign where couplings compete.", "A coupling's neighbours are the number of such pairs that an atom of its first site has, on average.", "The values leave out spin–orbit coupling.", "The remaining notes are on the crystal's structure and ground state.", "Without a U, r²SCAN can turn an insulating oxide or halide with moments into a metal.", "The magnetic orders were compared without spin–orbit coupling, which is strong on Pt, and can change which is lowest.", "r²SCAN can give a metal moments that are too large, or that the real one lacks, and can choose the wrong order."], "caution": "Some of these results are doubtful; see the notes after them.", "structure": {"cell": {"a": 9.77, "b": 5.634, "c": 5.691, "beta": 125.46}, "sites": [["Sr", "4i", 0.2508, 0, 0.7542], ["Pt", "2a", 0, 0, 0], ["Sc", "2d", 0, 0.5, 0.5], ["O", "4i", 0.2439, 0, 0.2995], ["O", "8j", 0.0294, 0.2448, 0.7857]], "relaxed_in": "r²SCAN", "starting_structure": "a guess, made by putting other elements into another crystal's structure, and relaxing or resizing it with learned potentials"}, "values": {"curie_temperature_K": 137, "mean_field_temperature_K": 200, "curie_weiss_temperature_K": 200, "model_keeps_the_order": true, "magnon_bandwidth_meV": 155, "mean_spins_with_what_they_induce_μB": {"Pt": 0.97}, "chief_couplings": [{"pair": "Pt–Pt", "distance_Å": 5.64, "neighbours": 10, "J_meV": 5.58}, {"pair": "Pt–Pt", "distance_Å": 5.69, "neighbours": 2, "J_meV": 4.19}, {"pair": "Pt–Pt", "distance_Å": 9.76, "neighbours": 14, "J_meV": -0.5}]}, "ground_state": {"method": "r²SCAN", "program": "dft", "energy_above_hull_meV_per_atom": 0, "magnetic_order": "ferromagnetic"}, "notes_on_the_results": {"notes": ["An oxide or a halide without a gap is often a false metal, whose couplings can be far from the real crystal's.", "In this calculation it is a metal.", "All of one atom's couplings add up to: Pt +51.8 meV. The model fades them out between 12 and 24 Å, and each sum is of the faded ones, though the chief couplings are given whole.", "In the model this order is stable against every small turn, so no spiral, canting or other order lies lower.", "Moments this small change their size as they turn, which the model leaves out, so the temperatures may be wrong by a factor of two or more.", "The magnons are from linear spin-wave theory without anisotropy, and the stiffness D of ħω = Dq² is 288 meV Å², the geometric mean of three principal values that run from 250 to 330. That is an exchange stiffness A of 0.88 pJ/m. But the long waves depend too much on distant couplings for that to be given as a value. The higher magnons would be broadened by the electrons' spin flips. The model holds these small moments at a fixed size, so its magnons may be far off.", "The response is on a k-mesh of 729 points, with a smearing of 0.1 eV.", "A metal's distant couplings converge slowly. In our test on 142 metals of up to 16 atoms, by the force theorem, a k-mesh 1.5 times as fine, with the couplings faded out by 36 Å, changed the mean-field temperature by a median 1%. It changed those stiffnesses and magnon speeds that we would give as values by a median 3%, and one in ten by over 14%, and it reversed the order's stability against small turns in 9 of the metals.", "The remaining notes are on the crystal's structure and ground state.", "Learned potentials relaxed some other structures of this formula and put them higher, and DFT didn't calculate them, so one may still be lower.", "Spin–orbit coupling takes the ground state's largest spin moment from 0.33 to 0.06 μB."]}, "run_times": {"this_property": ["r²SCAN single point (10 atoms, 5×5×5 k-mesh, spin-polarised, light settings): 11 s on 4 vCPUs (AMD EPYC).", "r²SCAN single point with exchange couplings (10 atoms, 9×9×9 k-mesh, spin-polarised): 5.2 min on 16 vCPUs (Intel Xeon).", "UppASD, classical Heisenberg Monte Carlo temperature scan with the model's ground state and spin waves (1 spin and 223 couplings per cell, supercells of some thousands of spins): 4.2 min on 2 vCPUs (AMD EPYC).", "Together these used 93 vCPU-minutes."]}}